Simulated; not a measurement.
{"material": "Im-3m Fe(100) on F-43m CdTe(100)", "family": "metals on semiconductors and insulators", "design": {"substrate": "CdTe", "film": "Fe", "fit": 1}, "method": "One abrupt interface between two stoichiometric slabs in vacuum, at 0 K, with the film strained to the substrate. Indices are on the axes of each space group's standard setting. Each crystal was relaxed beforehand in r²SCAN+rVV10 in VASP. The learned potential PET-MAD ranked its faces and endings, and with D3 chose the arrangement, and but for magnetic metals and some other magnets set the film's thinning and inner displacements and each slab's far face, which DFT holds as they are. r²SCAN+rVV10 in our DFT code (PAW, 480 eV, dipole correction) relaxed up to 6 Å on each side of the interface, and the same atoms of each slab alone, for up to three pairs of endings. The values are those of the pair with the highest work of separation less the cost of its two cuts, which is the potential's less what the bare slabs gain in DFT. Band edges are those of the unstrained bulk crystals in HSE06, plus any spin–orbit shift from r²SCAN in VASP, lined up by the atoms' potentials in each slab's middle, and followed to the interface along any field there.", "check_against_measurements": {"summary": "The barriers were compared with published measurements on 249 pairs, whatever face was measured and with a pair's two barriers related by its measured gap, and were 0.45 eV off for electrons and 0.53 for holes (root mean square), with the largest misses on wide gaps. Their differences between two substrates under one metal beat predicting none, though for electrons only narrowly without the gaps of over 5 eV, but those between two metals on one substrate didn't: they were 0.44 eV off against 0.38, though 70% of those measured at 0.2 eV or more had the right sign. The works were compared with those of 62 pairs, mostly from liquid drops on ceramics or glass and then raised by 28% (the median by which the solid metals' calculated surface energies exceed their liquids' measured surface tensions), and were 0.76 J/m² too high on average, most of all on nitrides, SiC and diamond, and their differences were worse than predicting none (1.04 against 0.54 J/m²). The dipole is unchecked. Where two metals' barriers were calculated to differ by 0.65 eV or more, the measured difference was typically a third of that, so a ranking of metals is the calculation's, and may not hold in real contacts. The 25 electron barriers that were calculated at 0.6 eV or less, with 1.5 eV or more for holes, were 0.5 eV too low on average. About a fifth of the library was added after this comparison: most of its magnets, ordered alloys and semimetals, every crystal of over 24 atoms, and those with Pr, Nd or a noble gas. Eleven electron barriers with those metals, seven of them Cr's, were then 0.77 eV off, or 0.43 without Cr on BN, which was 2.2 eV too low. Three more were stopped unfinished.", "properties": {"electron barrier": {"bar": "missed, with an error in a change of substrate of 0.63 eV, against a bar of 0.40 and 1.31 for predicting no change", "least_change_taken_as_resolved": "0.65 eV"}, "hole barrier": {"bar": "missed, with an error in a change of substrate of 0.80 eV, against a bar of 0.40 and 1.71 for predicting no change", "least_change_taken_as_resolved": "0.8 eV"}}, "failed": {"a barrier's change between two metals on one substrate": "an error of 0.44 eV, against a bar of 0.40 and 0.38 for predicting no change", "work of separation": "an error in a change of 1.04 J/m², against a bar of 0.45 and 0.54 for predicting no change"}}, "known_limit": "Against measurements of liquid metals on crystals with a gap, this method's works of separation did worse than predicting no change. They are those of ideal, clean faces, and can be many times the measured ones, above all on diamond, SiC and nitrides. Our DFT code often warns that a k-mesh, which is shifted off Γ, lacks the crystal's symmetry. For 107 bulk crystals with that warning, the HSE06 gaps were within 0.1 eV of VASP's. Its effect on the slabs is untested.", "warnings": ["Nothing tests how far the two crystals would react in time, or whether this interface could be grown. Other faces, endings or oxygen contents can give very different values."], "caution": "Some of these results are doubtful; see the notes after them.", "substrate": {"formula": "CdTe", "space_group": "F-43m", "lattice_lengths_A": [6.527, 6.527, 6.527], "face": "(100)", "cells_in_the_ending": 2, "outer_planes_before_relaxing": "Te, Cd₂ at 1.6 Å", "on_the_relaxed_bare_face": "each element's outermost atom lies at a depth of 0.0 Å for Te and 2.1 Å for Cd", "hse06_gap_eV": 1.29, "r2scan_rvv10_gap_without_spin_orbit_coupling_eV": 1.17, "spin_orbit_coupling_included": true, "bare_ionisation_energy_eV": 6.25, "bare_electron_affinity_eV": 4.96}, "film": {"formula": "Fe", "space_group": "Im-3m", "lattice_lengths_A": [2.855, 2.855, 2.855], "face": "(100)", "cells_in_the_ending": 1, "outer_planes_before_relaxing": "Fe, Fe at 1.4 Å, Fe at 2.9 Å", "note": "The lattice lengths are the unstrained crystal's, and the bare levels the strained film's.", "bare_work_function_eV": 3.8}, "fit": "5 cells of Fe(100) on 2 of CdTe(100), with [012] along [001], in 42.6 Å² and 73 atoms; the film is strained by +2.2% and +2.2% in the plane and −2.5% along its normal", "values": {"electron_barrier_eV": 0.62, "hole_barrier_eV": 0.67, "work_of_separation_J_per_m2": 1.72, "shortest_distance_across_A": 2.67, "interface_dipole_eV": -1.78}, "standard_errors": {}, "definitions": {"electron_barrier_eV": "The substrate's conduction edge less the Fermi level.", "hole_barrier_eV": "The Fermi level less the substrate's valence edge.", "work_of_separation_J_per_m2": "The energy to part the interface into two relaxed slabs, with the film still strained.", "shortest_distance_across_A": "The shortest distance between an atom of the substrate and one of the film.", "interface_dipole_eV": "How far joining raises the film's levels against the substrate's, from where a common vacuum level puts them."}, "search": ["the learned potential PET-MAD, with D3's dispersion, relaxed 32 placings of 2 pairs of endings, and has a work of separation of 2.29 J/m² for this one", "CdTe(100) is made neutral by a partly filled outer plane, and ends, before relaxing and in 2 cells of its face, in Te, Cd₂ at 1.6 Å", "the potential has no spin, and was given Cr in place of Fe", "in the search, ferromagnetic Fe kept its bulk's structure throughout"], "other_endings": ["in the same DFT with CdTe ending in Cd, Te₂ at 1.6 Å, which ranks 0.11 J/m² behind: electron barrier −0.06 eV, hole barrier 1.36 eV, dipole −0.15 eV and work of separation 1.36 J/m², with a bare ionisation energy of 5.30 eV for CdTe and Fe–Te nearest across (its joined cell's furthest atom, of Cd, moved 2.10 Å; less sure, for charge in r²SCAN's own bands, a negative barrier, a rearranged joined cell and a rearranged bare slab)"], "bonding": "shortest distance across 2.67 Å (Fe–Te, the film's atom first); contacts within 1.17 times their covalent radii and 0.7 Å of both atoms' shortest: Fe–Te 11.7 per nm² at 2.67–2.84 Å, Fe–Cd 14.1 per nm² at 2.70–3.18 Å", "structure": {"cell_A": [[4.615, 4.615, 0.0], [-4.615, 4.615, 0.0], [0.0, 0.0, 48.0]], "symbols": "Te Cd Cd Te Te Cd Cd Te Te Cd Cd Te Te Cd Cd Te Te Cd Cd Te Te Cd Cd Te Te Cd Cd Te Fe Fe Fe Fe Fe Fe Fe Fe Fe Fe Fe Fe Fe Fe Fe Fe Fe Fe Fe Fe Fe Fe Fe Fe Fe Fe Fe Fe Fe Fe Fe Fe Fe Fe Fe Fe Fe Fe Fe Fe Fe Fe Fe Fe Fe", "substrate_atoms": 28, "positions_from_the_learned_potential_A": [[-0.02, 2.3, 6.93], [0.0, 0.59, 9.0], [0.01, 4.02, 8.99], [2.31, 4.62, 10.53], [-2.3, 4.62, 10.52], [-2.28, 6.93, 12.17], [2.29, 6.94, 12.18], [0.0, 2.31, 13.8], [-0.0, 6.92, 13.8], [-4.62, 4.62, 15.43], [0.0, 4.62, 15.43], [2.31, 4.62, 17.06], [-2.31, 4.62, 17.06], [-2.31, 6.92, 18.69], [-2.31, 2.31, 18.69], [-0.0, 2.31, 20.32], [-0.0, 6.92, 20.32], [-4.62, 4.62, 21.95], [0.0, 4.62, 21.95], [2.31, 4.62, 23.59], [-2.31, 4.62, 23.59], [-1.86, 6.9, 25.21], [1.86, 6.94, 25.2], [-0.0, 2.32, 25.86], [0.0, 6.93, 27.43], [3.77, 5.37, 27.93], [0.83, 3.88, 27.95], [-2.31, 4.64, 28.29], [1.39, 1.87, 41.07], [-2.31, 4.63, 39.67], [1.39, 1.87, 38.28], [-2.31, 4.63, 36.89], [1.39, 1.87, 35.5], [-2.31, 4.63, 34.1], [1.39, 1.87, 32.71], [-2.31, 4.63, 31.32], [1.39, 1.87, 29.93], [-0.46, 5.56, 41.07], [0.46, 3.71, 39.67], [-0.46, 5.56, 38.28], [0.46, 3.71, 36.89], [-0.46, 5.56, 35.5], [0.46, 3.71, 34.1], [-0.46, 5.56, 32.71], [0.46, 3.71, 31.32], [-0.46, 5.56, 29.93], [0.46, 8.33, 41.07], [1.39, 6.48, 39.67], [0.46, 8.33, 38.28], [1.39, 6.48, 36.89], [0.46, 8.33, 35.5], [1.39, 6.48, 34.1], [0.46, 8.33, 32.71], [1.39, 6.48, 31.32], [0.46, 8.33, 29.93], [-1.38, 2.79, 41.07], [-0.46, 0.94, 39.67], [-1.38, 2.79, 38.28], [-0.46, 0.94, 36.89], [-1.38, 2.79, 35.5], [-0.46, 0.94, 34.1], [-1.38, 2.79, 32.71], [-0.46, 0.94, 31.32], [-1.38, 2.79, 29.93], [2.31, 4.63, 41.07], [-1.38, 7.4, 39.67], [2.31, 4.63, 38.28], [-1.38, 7.4, 36.89], [2.31, 4.63, 35.5], [-1.38, 7.4, 34.1], [2.31, 4.63, 32.71], [-1.38, 7.4, 31.32], [2.31, 4.63, 29.93]], "relaxed_positions_A": [[-0.02, 2.3, 6.93], [0.0, 0.59, 9.0], [0.01, 4.02, 8.99], [2.31, 4.62, 10.53], [-2.3, 4.62, 10.52], [-2.28, 6.93, 12.17], [2.29, 6.94, 12.18], [0.0, 2.31, 13.8], [0.0, 6.92, 13.8], [-4.62, 4.62, 15.43], [0.0, 4.62, 15.43], [2.31, 4.62, 17.06], [-2.31, 4.62, 17.06], [-2.31, 6.92, 18.69], [-2.31, 2.31, 18.69], [0.0, 2.31, 20.32], [0.0, 6.92, 20.32], [-4.62, 4.62, 21.95], [0.0, 4.62, 21.95], [2.31, 4.62, 23.59], [-2.31, 4.62, 23.59], [-2.12, 6.89, 25.21], [2.12, 6.96, 25.21], [-0.0, 2.3, 26.6], [-0.0, 6.92, 27.06], [3.78, 4.95, 28.42], [0.83, 4.27, 28.42], [-2.31, 4.61, 29.11], [1.38, 1.84, 41.72], [-2.31, 4.61, 40.32], [1.38, 1.84, 38.93], [-2.31, 4.61, 37.54], [1.38, 1.84, 36.15], [-2.31, 4.61, 34.76], [1.38, 1.84, 33.35], [-2.31, 4.61, 31.95], [1.37, 2.02, 30.59], [-0.46, 5.54, 41.72], [0.46, 3.69, 40.32], [-0.46, 5.54, 38.93], [0.46, 3.69, 37.54], [-0.46, 5.54, 36.15], [0.46, 3.69, 34.76], [-0.47, 5.52, 33.37], [0.44, 3.71, 31.96], [-0.35, 5.64, 30.62], [0.46, 8.3, 41.72], [1.38, 6.46, 40.32], [0.46, 8.3, 38.93], [1.38, 6.46, 37.54], [0.46, 8.3, 36.15], [1.39, 6.46, 34.77], [0.47, 8.32, 33.37], [1.39, 6.47, 32.01], [0.35, 8.2, 30.62], [-1.39, 2.77, 41.72], [-0.46, 0.92, 40.32], [-1.39, 2.77, 38.93], [-0.46, 0.92, 37.54], [-1.39, 2.77, 36.15], [-0.46, 0.92, 34.76], [-1.38, 2.77, 33.35], [-0.44, 0.9, 31.96], [-1.37, 2.59, 30.59], [2.31, 4.61, 41.72], [-1.39, 7.38, 40.32], [2.31, 4.61, 38.93], [-1.39, 7.38, 37.54], [2.31, 4.61, 36.15], [-1.39, 7.38, 34.77], [2.31, 4.61, 33.37], [-1.39, 7.37, 32.01], [2.31, 4.61, 30.65]], "largest_force_eV_per_A": 0.056}, "notes_on_the_results": {"warnings": ["CdTe's bare levels, and so the dipole, are those of its partly filled plane, and may be far from a real surface's. So may the line-up, where the crystals hardly bond."]}, "run_times": ["structure search with the learned potential PET-MAD and D3 (73 atoms): 149 s on 16 vCPUs (AMD EPYC).", "r²SCAN+rVV10 potentials and edges of a bulk crystal in our DFT code (2 atoms): 4 s on 16 vCPUs (AMD EPYC).", "HSE06 band edges of a bulk crystal in our DFT code (2 atoms): 9 s on 16 vCPUs (AMD EPYC).", "r²SCAN+rVV10 relaxation of a slab in our DFT code, 5 runs (28 to 73 atoms): 30 to 2,997 s each on 16 vCPUs (AMD EPYC, Intel Xeon).", "r²SCAN+rVV10 single point of a slab in our DFT code, 4 runs (28 to 73 atoms): 62 to 592 s each on 16 vCPUs (AMD EPYC, Intel Xeon).", "r²SCAN+rVV10 single point of a slab in our DFT code (73 atoms): 468 s on 60 vCPUs (Intel Xeon)."]}